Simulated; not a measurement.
{"series": "Adsorption of compounds of W on bare hexagonal La₂O₃(0001)", "what_changes": "the ligands", "about": "These values are gathered from the members' own records, and the series may have further members that aren't given here. A pair of members is compared in the methods that have both. The methods disagree on it if two put it in opposite orders, each by more than any stated margin, and it's otherwise too close to tell if one is within that margin. Signs are counted likewise. A percentage is null where the mean size is within the margin. Agreement between methods doesn't show that they're right.", "quantities": [{"quantity": "adsorption energy, in eV", "methods_and_checks": ["Plane-wave PAW DFT, with one adsorbate in a periodic slab's cell. A learned potential proposed the poses, r²SCAN+rVV10 relaxed the best, and the other functionals took its lowest structure, which they relaxed again on metals and left as it was elsewhere, so another form may be lower in them. Each value is for the lowest structure found in which the adsorbate stays whole, counted from the clean slab and the free adsorbate, and is negative for binding. A member that reacted in every start, or in effect in its lowest structure, is missing. Reactions weren't searched for and no barrier was calculated, so a member with no remark on a lower product may be only metastable too. Members can also differ in their cell, as each one's coverage shows, and unlike surfaces in their slab's thickness and in how fully they're ended."], "members": [{"member": "WCl5", "note": "0.8 per nm²; W bonded to the surface's O at 1.82 Å; its class is unchecked against measurements", "r²SCAN+rVV10": -3.77, "rev-vdW-DF2": -3.2, "RPBE-D3": -2.82, "HSE06-D3": -4.24, "ωB97M-V": -3.91}, {"member": "WF6", "note": "0.8 per nm²; W bonded to the surface's O at 1.77 Å, with 1 La–O bond of the slab opened; its class is unchecked against measurements", "r²SCAN+rVV10": -2.81, "rev-vdW-DF2": -2.25, "RPBE-D3": -1.76, "HSE06-D3": -2.89, "ωB97M-V": -2.86}, {"member": "W(CO)6", "note": "0.8 per nm²; O bonded to the surface's La at 2.53 Å; its class is unchecked against measurements", "r²SCAN+rVV10": -1.18, "rev-vdW-DF2": -0.75, "RPBE-D3": -0.26, "HSE06-D3": -1.45, "ωB97M-V": -1.05}, {"member": "W(NtBu)2(NMe2)2", "note": "0.6 per nm²; W bonded to the surface's O at 2.05 Å; its class is unchecked against measurements", "r²SCAN+rVV10": -2.24, "rev-vdW-DF2": -1.73, "RPBE-D3": -1.57, "HSE06-D3": -2.63, "ωB97M-V": -2.36}], "agreement": {"margin": 0.05, "all methods": {"on_each_member's_sign": {"agree": 4, "disagree": 0}, "on_each_pair's_order": {"agree": 6, "disagree": 0}}, "rev-vdW-DF2 against r²SCAN+rVV10": {"on_each_member's_sign": {"agree": 4, "disagree": 0}, "on_each_pair's_order": {"agree": 6, "disagree": 0}, "mean_difference": 0.518, "mean_absolute_difference_as_percent_of_the_mean_size": 20.7, "mean_absolute_difference_in_changes_between_members_as_percent_of_their_mean_size": 5.6}, "RPBE-D3 against r²SCAN+rVV10": {"on_each_member's_sign": {"agree": 4, "disagree": 0}, "on_each_pair's_order": {"agree": 6, "disagree": 0}, "mean_difference": 0.898, "mean_absolute_difference_as_percent_of_the_mean_size": 35.9, "mean_absolute_difference_in_changes_between_members_as_percent_of_their_mean_size": 14.0}, "HSE06-D3 against r²SCAN+rVV10": {"on_each_member's_sign": {"agree": 4, "disagree": 0}, "on_each_pair's_order": {"agree": 6, "disagree": 0}, "mean_difference": -0.302, "mean_absolute_difference_as_percent_of_the_mean_size": 12.1, "mean_absolute_difference_in_changes_between_members_as_percent_of_their_mean_size": 15.5}, "ωB97M-V against r²SCAN+rVV10": {"on_each_member's_sign": {"agree": 4, "disagree": 0}, "on_each_pair's_order": {"agree": 6, "disagree": 0}, "mean_difference": -0.045, "mean_absolute_difference_as_percent_of_the_mean_size": 4.4, "mean_absolute_difference_in_changes_between_members_as_percent_of_their_mean_size": 10.6}}}]}